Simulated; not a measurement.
{"material": "Fm-3m PbS(100) on Cmme Pb₂OClF(010)", "family": "junctions of semiconductors and insulators", "design": {"substrate": "Pb2OClF", "film": "PbS", "fit": 1}, "method": "One abrupt interface between two stoichiometric slabs in vacuum, at 0 K, with the film strained to the substrate. Indices are on the axes of each space group's standard setting. Each crystal was relaxed beforehand in r²SCAN+rVV10 in VASP. The learned potential PET-MAD ranked its faces and endings, and with D3 chose the arrangement, and but for magnetic metals and some other magnets set the film's thinning and inner displacements and each slab's far face, which DFT holds as they are. r²SCAN+rVV10 in our DFT code (PAW, 480 eV, dipole correction) relaxed up to 6 Å on each side of the interface, and the same atoms of each slab alone, for up to three pairs of endings. The values are those of the pair with the highest work of separation less the cost of its two cuts, which is the potential's. Band edges are those of the unstrained bulk crystals in HSE06, plus any spin–orbit shift, lined up by the atoms' potentials in each slab's middle, and followed to the interface along any field there. The spin–orbit shifts of Pb₂OClF and PbS are HSE06's own, on that build. They're how far the whole zone's edges move, against the mean potential, when the coupling is turned on.", "check_against_measurements": {"summary": "The valence offsets were compared with published measurements on 103 pairs, whatever face was measured, and the conduction offsets on 40, many of them derived from measured gaps. They were 0.91 and 0.93 eV off (root mean square). Half of the valence offsets were within 0.38 eV, but 19 missed by over 1 eV, and the worst by 3.9 eV. Sorted afterwards, those with a face that is said to be made neutral by a partly filled plane, or with a warning of a field, did no better than predicting no change, and those with a gap of over 6 eV were about 1.2 eV off. The work and the dipole are unchecked. About a fifth of the library was added after this comparison: most of its magnets, ordered alloys and semimetals, every crystal of over 24 atoms, and those with Pr, Nd or a noble gas.", "properties": {"valence offset": {"bar": "missed, with a mean error in a change of 0.92 eV, against a bar of 0.35 and 1.76 for predicting no change", "least_change_taken_as_resolved": "0.95 eV"}, "conduction offset": {"bar": "missed, with a mean error in a change of 0.70 eV, against a bar of 0.35 and 1.42 for predicting no change", "least_change_taken_as_resolved": "0.95 eV"}}}, "known_limit": "Our DFT code often warns that a k-mesh, which is shifted off Γ, lacks the crystal's symmetry. For 107 bulk crystals with that warning, the HSE06 gaps were within 0.1 eV of VASP's. Its effect on the slabs is untested.", "warnings": ["Nothing tests how far the two crystals would react in time, or whether this interface could be grown. Other faces, endings or oxygen contents can give very different values."], "caution": "Some of these results are doubtful; see the notes after them.", "substrate": {"formula": "Pb2OClF", "space_group": "Cmme", "lattice_lengths_A": [5.727, 12.467, 5.735], "face": "(010)", "cells_in_the_ending": 1, "outer_planes_before_relaxing": "Cl, Pb₂ at 1.8 Å (the cut goes through a plane of Cl₂, and leaves it partly filled, with Cl)", "on_the_relaxed_bare_face": "each element's outermost atom lies at a depth of 0.0 Å for Cl, 1.4 Å for Pb, 2.7 Å for O and 2.7 Å for F", "hse06_gap_eV": 3.29, "r2scan_rvv10_gap_without_spin_orbit_coupling_eV": 2.87, "spin_orbit_coupling_included": true, "bare_ionisation_energy_eV": 7.21, "bare_electron_affinity_eV": 3.92}, "film": {"formula": "PbS", "space_group": "Fm-3m", "lattice_lengths_A": [5.944, 5.944, 5.944], "face": "(100)", "cells_in_the_ending": 1, "outer_planes_before_relaxing": "PbS, PbS at 3.0 Å", "on_the_relaxed_bare_face": "each element's outermost atom lies at a depth of 0.0 Å for Pb and 0.1 Å for S", "note": "The lattice lengths are the unstrained crystal's, and the bare levels the strained film's.", "hse06_gap_eV": 0.3, "r2scan_rvv10_gap_without_spin_orbit_coupling_eV": 0.59, "spin_orbit_coupling_included": true, "bare_ionisation_energy_eV": 4.18, "bare_electron_affinity_eV": 3.88}, "fit": "2 cells of PbS(100) on 1 of Pb₂OClF(010), with [010] along [100], in 32.8 Å² and 62 atoms; the film is strained by −3.5% and −3.7% in the plane and +1.1% along its normal", "values": {"valence_offset_eV": 2.75, "conduction_offset_eV": -0.24, "work_of_separation_J_per_m2": 0.32, "shortest_distance_across_A": 2.96, "interface_dipole_eV": -0.28, "alignment": "straddling (type I), with the lower conduction edge in PbS and the higher valence edge in PbS"}, "standard_errors": {}, "definitions": {"valence_offset_eV": "The film's valence edge less the substrate's.", "conduction_offset_eV": "The film's conduction edge less the substrate's.", "work_of_separation_J_per_m2": "The energy to part the interface into two relaxed slabs, with the film still strained.", "shortest_distance_across_A": "The shortest distance between an atom of the substrate and one of the film.", "interface_dipole_eV": "How far joining raises the film's levels against the substrate's, from where a common vacuum level puts them."}, "search": ["the learned potential PET-MAD, with D3's dispersion, relaxed 32 placings, and has a work of separation of 0.33 J/m² for this one", "Pb₂OClF ends, before relaxing and in one cell of its face, in Cl, Pb₂ at 1.8 Å (the cut goes through a plane of Cl₂, and leaves it partly filled, with Cl)", "PbS ends, before relaxing and in one cell of its face, in PbS, PbS at 3.0 Å"], "other_endings": [], "bonding": "shortest distance across 2.96 Å (Pb–Cl, the film's atom first); contacts within 1.17 times their covalent radii and 0.7 Å of both atoms' shortest: none", "structure": {"cell_A": [[5.727, 0.0, 0.0], [0.0, 5.735, 0.0], [0.0, 0.0, 56.0]], "symbols": "Cl Pb Pb O O F F Pb Pb Cl Cl Pb Pb O O F F Pb Pb Cl Cl Pb Pb O O F F Pb Pb Cl Pb S Pb S Pb S Pb S Pb S Pb S Pb S Pb S Pb S Pb S Pb S Pb S Pb S Pb S Pb S Pb S", "substrate_atoms": 30, "positions_from_the_learned_potential_A": [[0.0, 4.5, 7.1], [2.86, 4.42, 8.58], [5.73, 1.21, 8.53], [1.45, 0.04, 9.86], [4.27, 0.05, 9.86], [1.48, 2.91, 9.88], [4.25, 2.91, 9.89], [2.86, 1.3, 11.19], [5.72, 4.5, 11.15], [2.86, 4.46, 13.02], [0.0, 1.28, 13.02], [0.0, 4.46, 14.83], [2.86, 1.27, 14.83], [4.29, 0.0, 16.14], [1.43, 0.0, 16.14], [4.29, 2.87, 16.14], [1.43, 2.87, 16.14], [0.0, 1.27, 17.44], [2.86, 4.46, 17.44], [0.0, 4.46, 19.25], [2.86, 1.28, 19.25], [2.86, 4.43, 21.03], [5.72, 1.23, 21.07], [1.45, 5.68, 22.37], [4.27, 5.68, 22.37], [1.46, 2.84, 22.38], [4.26, 2.84, 22.38], [2.86, 1.29, 23.64], [5.72, 4.48, 23.67], [5.73, 1.34, 24.99], [2.82, 1.15, 48.9], [2.83, 4.02, 48.78], [2.83, 4.03, 45.98], [2.83, 1.16, 46.06], [2.83, 1.16, 42.87], [2.83, 4.03, 42.87], [2.83, 4.03, 39.86], [2.83, 1.16, 39.86], [2.83, 1.16, 36.86], [2.83, 4.03, 36.86], [2.83, 4.03, 33.85], [2.83, 1.16, 33.85], [2.83, 1.16, 30.74], [2.83, 4.03, 30.6], [2.82, 4.02, 27.77], [2.83, 1.16, 27.89], [5.69, 4.02, 48.9], [5.69, 1.16, 48.78], [5.69, 1.16, 45.98], [5.69, 4.03, 46.06], [5.69, 4.03, 42.87], [5.69, 1.16, 42.87], [5.69, 1.16, 39.86], [5.69, 4.03, 39.86], [5.69, 4.03, 36.86], [5.69, 1.16, 36.86], [5.69, 1.16, 33.85], [5.69, 4.03, 33.85], [5.69, 4.04, 30.74], [5.69, 1.16, 30.87], [5.69, 1.18, 27.9], [5.69, 4.05, 27.91]], "relaxed_positions_A": [[0.0, 4.5, 7.1], [2.86, 4.42, 8.58], [5.73, 1.21, 8.53], [1.45, 0.04, 9.86], [4.27, 0.05, 9.86], [1.48, 2.91, 9.88], [4.25, 2.91, 9.89], [2.86, 1.3, 11.19], [5.72, 4.5, 11.15], [2.86, 4.46, 13.02], [0.0, 1.28, 13.02], [0.0, 4.46, 14.83], [2.86, 1.27, 14.83], [4.29, 0.0, 16.14], [1.43, 0.0, 16.14], [4.29, 2.87, 16.14], [1.43, 2.87, 16.14], [0.0, 1.27, 17.44], [2.86, 4.46, 17.44], [0.0, 4.46, 19.25], [2.86, 1.28, 19.25], [2.86, 4.42, 21.06], [5.72, 1.22, 21.13], [1.45, 5.66, 22.39], [4.27, 5.66, 22.39], [1.48, 2.83, 22.39], [4.24, 2.83, 22.39], [2.86, 1.29, 23.69], [5.72, 4.48, 23.72], [5.72, 1.36, 24.93], [2.83, 1.17, 48.79], [2.83, 4.03, 48.67], [2.83, 4.04, 45.87], [2.83, 1.17, 45.96], [2.83, 1.17, 42.76], [2.83, 4.04, 42.76], [2.83, 4.04, 39.76], [2.83, 1.17, 39.76], [2.83, 1.17, 36.75], [2.83, 4.04, 36.75], [2.83, 4.04, 33.75], [2.83, 1.17, 33.75], [2.83, 1.17, 30.67], [2.83, 4.04, 30.51], [2.83, 4.03, 27.69], [2.83, 1.17, 27.78], [5.69, 4.03, 48.79], [5.69, 1.17, 48.67], [5.7, 1.17, 45.87], [5.7, 4.04, 45.96], [5.69, 4.04, 42.76], [5.69, 1.17, 42.76], [5.69, 1.17, 39.76], [5.69, 4.04, 39.76], [5.69, 4.04, 36.75], [5.69, 1.17, 36.75], [5.69, 1.17, 33.75], [5.69, 4.04, 33.75], [5.69, 4.05, 30.68], [5.69, 1.18, 30.79], [5.69, 1.19, 27.88], [5.69, 4.06, 27.8]], "largest_force_eV_per_A": 0.042}, "notes_on_the_results": {"warnings": ["Pb₂OClF's bare levels, and so the dipole, are those of its partly filled plane, and may be far from a real surface's. So may the line-up, where the crystals hardly bond.", "Spin–orbit coupling may close or invert PbS's gap, so its edges may be out by a few tenths of an eV.", "The comparison with measurements had no search of the whole zone, and took every spin–orbit shift from r²SCAN, so it doesn't test how the edges of Pb₂OClF and PbS are found here."]}, "run_times": ["structure search with the learned potential PET-MAD and D3 (62 atoms): 116 s on 16 vCPUs (AMD EPYC).", "r²SCAN+rVV10 potentials and edges of a bulk crystal in our DFT code, 2 runs (2 to 10 atoms): 5 to 8 s each on 16 vCPUs (AMD EPYC).", "HSE06 band edges of a bulk crystal in our DFT code, 2 runs (2 to 10 atoms): 8 s each on 16 vCPUs (AMD EPYC).", "r²SCAN+rVV10 relaxation of a slab in our DFT code, 3 runs (30 to 62 atoms): 33 to 365 s each on 16 vCPUs (AMD EPYC, Intel Xeon).", "r²SCAN+rVV10 single point of a slab in our DFT code, 3 runs (30 to 62 atoms): 16 to 131 s each on 16 vCPUs (AMD EPYC, Intel Xeon).", "HSE06 band edges of Pb₂OClF, at listed points and over the zone, in our DFT code (10 atoms): 17 s on 16 vCPUs (AMD EPYC).", "HSE06 band edges of Pb₂OClF over the zone, without and with spin–orbit coupling, each started from r²SCAN, in our DFT code (10 atoms): 82 s on 16 vCPUs (Intel Xeon).", "HSE06 band edges of PbS, at listed points and over the zone, in our DFT code (2 atoms): 9 s on 16 vCPUs (AMD EPYC).", "HSE06 band edges of PbS over the zone, without and with spin–orbit coupling, each started from r²SCAN, in our DFT code (2 atoms): 54 s on 16 vCPUs (Intel Xeon)."]}